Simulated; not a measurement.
{"material": "R-3m Sb₂Te₃(0001) on P2₁/m V₂O₅(001)", "family": "junctions of semiconductors and insulators", "design": {"substrate": "V2O5", "film": "Sb2Te3", "fit": 1}, "method": "One abrupt interface between two stoichiometric slabs in vacuum, at 0 K, with the film strained to the substrate. Indices are on the axes of each space group's standard setting. Each crystal was relaxed beforehand in r²SCAN+rVV10 in VASP. The learned potential PET-MAD ranked its faces and endings, and with D3 chose the arrangement, and but for magnetic metals and some other magnets set the film's thinning and inner displacements and each slab's far face, which DFT holds as they are. r²SCAN+rVV10 in our DFT code (PAW, 480 eV, dipole correction) relaxed up to 6 Å on each side of the interface, and the same atoms of each slab alone, for up to three pairs of endings. The values are those of the pair with the highest work of separation less the cost of its two cuts, which is the potential's less what the bare slabs gain in DFT. Band edges are those of the unstrained bulk crystals in HSE06, plus any spin–orbit shift, lined up by the atoms' potentials in each slab's middle, and followed to the interface along any field there. The spin–orbit shifts of Sb₂Te₃ are HSE06's own, on that build. They're how far the whole zone's edges move, against the mean potential, when the coupling is turned on.", "check_against_measurements": {"summary": "The valence offsets were compared with published measurements on 103 pairs, whatever face was measured, and the conduction offsets on 40, many of them derived from measured gaps. They were 0.91 and 0.93 eV off (root mean square). Half of the valence offsets were within 0.38 eV, but 19 missed by over 1 eV, and the worst by 3.9 eV. Sorted afterwards, those with a face that is said to be made neutral by a partly filled plane, or with a warning of a field, did no better than predicting no change, and those with a gap of over 6 eV were about 1.2 eV off. The work and the dipole are unchecked. About a fifth of the library was added after this comparison: most of its magnets, ordered alloys and semimetals, every crystal of over 24 atoms, and those with Pr, Nd or a noble gas.", "properties": {"valence offset": {"bar": "missed, with a mean error in a change of 0.92 eV, against a bar of 0.35 and 1.76 for predicting no change", "least_change_taken_as_resolved": "0.95 eV"}, "conduction offset": {"bar": "missed, with a mean error in a change of 0.70 eV, against a bar of 0.35 and 1.42 for predicting no change", "least_change_taken_as_resolved": "0.95 eV"}}}, "known_limit": "Our DFT code often warns that a k-mesh, which is shifted off Γ, lacks the crystal's symmetry. For 107 bulk crystals with that warning, the HSE06 gaps were within 0.1 eV of VASP's. Its effect on the slabs is untested.", "warnings": ["Nothing tests how far the two crystals would react in time, or whether this interface could be grown. Other faces, endings or oxygen contents can give very different values."], "caution": "Some of these results are doubtful; see the notes after them.", "substrate": {"formula": "V2O5", "space_group": "P2_1/m", "lattice_lengths_A": [6.248, 3.549, 6.996], "face": "(001)", "cells_in_the_ending": 1, "outer_planes_before_relaxing": "O, VO at 1.5 Å, O₂ at 2.2 Å, V at 2.8 Å", "on_the_relaxed_bare_face": "each element's outermost atom lies at a depth of 0.0 Å for O and 1.5 Å for V", "hse06_gap_eV": 2.83, "r2scan_rvv10_gap_without_spin_orbit_coupling_eV": 1.75, "spin_orbit_coupling_included": false, "bare_ionisation_energy_eV": 9.76, "bare_electron_affinity_eV": 6.94}, "film": {"formula": "Sb2Te3", "space_group": "R-3m", "lattice_lengths_A": [4.282, 4.282, 31.137], "face": "(0001)", "cells_in_the_ending": 1, "outer_planes_before_relaxing": "Te, Sb at 1.7 Å", "on_the_relaxed_bare_face": "each element's outermost atom lies at a depth of 0.0 Å for Te and 1.8 Å for Sb", "note": "The lattice lengths are the unstrained crystal's, and the bare levels the strained film's.", "hse06_gap_eV": null, "r2scan_rvv10_gap_without_spin_orbit_coupling_eV": 0.32, "spin_orbit_coupling_included": true, "bare_ionisation_energy_eV": null, "bare_electron_affinity_eV": null}, "fit": "3 cells of Sb₂Te₃(0001) on 2 of V₂O₅(001), with [1-100] along [010], in 44.4 Å² and 129 atoms; the film is strained by −2.7% and −4.3% in the plane and +3.7% along its normal", "values": {"valence_offset_eV": null, "conduction_offset_eV": null, "work_of_separation_J_per_m2": 0.4, "shortest_distance_across_A": 2.96, "interface_dipole_eV": -2.72, "alignment": null}, "standard_errors": {"valence_offset_eV": null, "conduction_offset_eV": null, "interface_dipole_eV": 0.2}, "definitions": {"valence_offset_eV": "The film's valence edge less the substrate's.", "conduction_offset_eV": "The film's conduction edge less the substrate's.", "work_of_separation_J_per_m2": "The energy to part the interface into two relaxed slabs, with the film still strained.", "shortest_distance_across_A": "The shortest distance between an atom of the substrate and one of the film.", "interface_dipole_eV": "How far joining raises the film's levels against the substrate's, from where a common vacuum level puts them.", "standard_errors": "Rough allowances for tied endings, a field in a slab, charge in r²SCAN's bands or a semimetal's gap on the k-mesh. They aren't statistical, and leave out the method's own error."}, "search": ["the learned potential PET-MAD, with D3's dispersion, relaxed 32 placings, and has a work of separation of 0.47 J/m² for this one", "V₂O₅ ends, before relaxing and in one cell of its face, in O, VO at 1.5 Å, O₂ at 2.2 Å, V at 2.8 Å", "Sb₂Te₃ ends, before relaxing and in one cell of its face, in Te, Sb at 1.7 Å"], "other_endings": [], "bonding": "shortest distance across 2.96 Å (Te–O, the film's atom first); contacts within 1.17 times their covalent radii and 0.7 Å of both atoms' shortest: none", "structure": {"cell_A": [[-7.098, 0.0, 0.0], [-3.549, -6.248, 0.0], [0.0, 0.0, 67.2]], "symbols": "O O V O O V O O V O O V O O O O V O O V O O V O O V O O O O V O O V O O V O O V O O O O V O O V O O V O O V O O O O V O O V O O V O O V O O O O V O O V O O V O O V O O Te Sb Te Sb Te Te Sb Te Sb Te Te Sb Te Sb Te Te Sb Te Sb Te Te Sb Te Sb Te Te Sb Te Sb Te Te Sb Te Sb Te Te Sb Te Sb Te Te Sb Te Sb Te", "substrate_atoms": 84, "positions_from_the_learned_potential_A": [[-4.43, -4.37, 7.45], [-4.44, -0.36, 8.83], [-4.43, -4.76, 8.95], [-6.21, -4.74, 9.57], [-4.44, -2.87, 9.7], [-4.44, -1.34, 10.25], [-6.21, -1.04, 10.71], [-4.44, -5.43, 11.19], [-6.21, -5.11, 11.64], [-6.21, -3.58, 12.17], [-4.44, -1.72, 12.34], [-6.21, -1.68, 12.94], [-6.21, -6.1, 13.07], [-4.44, -4.3, 14.44], [-6.21, -2.1, 14.45], [-4.44, -0.3, 15.82], [-4.44, -4.69, 15.97], [-6.21, -4.69, 16.57], [-4.44, -2.82, 16.72], [-4.44, -1.27, 17.25], [-6.21, -0.96, 17.72], [-4.44, -5.4, 18.17], [-6.21, -5.09, 18.64], [-6.21, -3.54, 19.17], [-4.44, -1.67, 19.32], [-6.21, -1.67, 19.92], [-6.21, -6.06, 20.07], [-4.44, -4.26, 21.44], [-6.21, -2.06, 21.45], [-4.44, -0.23, 22.83], [-4.44, -4.63, 22.95], [-6.21, -4.61, 23.57], [-4.44, -2.75, 23.72], [-4.44, -1.21, 24.24], [-6.21, -0.91, 24.72], [-4.44, -5.28, 25.2], [-6.22, -4.97, 25.61], [-6.22, -3.45, 26.16], [-4.44, -1.58, 26.35], [-6.23, -1.5, 26.89], [-6.2, -5.95, 27.09], [-6.32, -1.97, 28.41], [-7.98, -4.37, 7.45], [-0.89, -0.36, 8.83], [-7.98, -4.76, 8.95], [-9.76, -4.74, 9.57], [-7.99, -2.87, 9.7], [-0.89, -1.34, 10.25], [-2.66, -1.04, 10.71], [-7.99, -5.43, 11.19], [-9.76, -5.11, 11.64], [-2.66, -3.58, 12.17], [-7.99, -1.72, 12.34], [-2.66, -1.68, 12.94], [-9.76, -6.1, 13.07], [-7.99, -4.3, 14.44], [-2.66, -2.1, 14.45], [-0.89, -0.3, 15.82], [-7.99, -4.69, 15.97], [-9.76, -4.69, 16.57], [-7.99, -2.82, 16.72], [-0.89, -1.27, 17.25], [-2.66, -0.96, 17.72], [-7.99, -5.4, 18.17], [-9.76, -5.09, 18.64], [-2.66, -3.54, 19.17], [-7.99, -1.67, 19.32], [-2.66, -1.67, 19.92], [-9.76, -6.06, 20.07], [-7.99, -4.26, 21.44], [-2.66, -2.06, 21.45], [-0.89, -0.23, 22.83], [-7.99, -4.64, 22.95], [-2.66, -4.62, 23.57], [-7.99, -2.75, 23.71], [-0.89, -1.22, 24.24], [-2.67, -0.91, 24.72], [-7.99, -5.29, 25.21], [-9.77, -4.97, 25.61], [-2.66, -3.45, 26.16], [-0.89, -1.57, 26.29], [-2.67, -1.5, 26.89], [-9.77, -5.95, 27.09], [-2.58, -1.98, 28.41], [-5.71, -4.54, 59.75], [-3.33, -4.53, 57.99], [-4.5, -2.45, 55.95], [-2.11, -2.45, 53.91], [-3.29, -4.53, 52.15], [-4.51, -2.45, 49.01], [-5.68, -4.53, 47.24], [-3.3, -4.54, 45.2], [-4.48, -2.45, 43.15], [-2.1, -2.45, 41.39], [-3.32, -4.54, 38.25], [-4.49, -2.45, 36.48], [-5.66, -4.53, 34.45], [-3.25, -4.55, 32.42], [-4.45, -2.49, 30.71], [-2.16, -2.45, 59.75], [-6.88, -2.45, 57.99], [-0.95, -0.37, 55.95], [-5.66, -0.37, 53.91], [-6.84, -2.45, 52.15], [-0.96, -0.37, 49.01], [-2.13, -2.45, 47.24], [-6.85, -2.45, 45.2], [-0.93, -0.37, 43.15], [-5.65, -0.37, 41.39], [-6.87, -2.45, 38.25], [-0.95, -0.37, 36.48], [-2.12, -2.44, 34.49], [-6.83, -2.46, 32.37], [-0.89, -0.32, 30.65], [-5.71, -0.37, 59.75], [-3.33, -0.37, 57.99], [-8.05, -4.54, 55.95], [-5.66, -4.54, 53.91], [-3.29, -0.37, 52.15], [-8.06, -4.54, 49.01], [-5.68, -0.37, 47.24], [-3.3, -0.37, 45.2], [-8.03, -4.54, 43.15], [-5.65, -4.53, 41.39], [-3.32, -0.37, 38.25], [-8.04, -4.53, 36.48], [-5.66, -0.39, 34.47], [-3.26, -0.35, 32.38], [-7.99, -4.54, 30.6]], "relaxed_positions_A": [[-4.43, -4.37, 7.45], [-4.44, -0.36, 8.83], [-4.43, -4.76, 8.95], [-6.21, -4.74, 9.57], [-4.44, -2.87, 9.7], [-4.44, -1.34, 10.25], [-6.21, -1.04, 10.71], [-4.44, -5.43, 11.19], [-6.21, -5.11, 11.64], [-6.21, -3.58, 12.17], [-4.44, -1.72, 12.34], [-6.21, -1.68, 12.94], [-6.21, -6.1, 13.07], [-4.44, -4.3, 14.44], [-6.21, -2.1, 14.45], [-4.44, -0.3, 15.82], [-4.44, -4.69, 15.97], [-6.21, -4.69, 16.57], [-4.44, -2.82, 16.72], [-4.44, -1.27, 17.25], [-6.21, -0.96, 17.72], [-4.44, -5.4, 18.17], [-6.21, -5.09, 18.64], [-6.21, -3.54, 19.17], [-4.44, -1.67, 19.32], [-6.21, -1.67, 19.92], [-6.21, -6.06, 20.07], [-4.44, -4.26, 21.44], [-6.21, -2.06, 21.45], [-4.44, -0.24, 22.83], [-4.44, -4.62, 22.95], [-6.21, -4.63, 23.56], [-4.44, -2.75, 23.72], [-4.44, -1.21, 24.24], [-6.21, -0.91, 24.73], [-4.44, -5.32, 25.18], [-6.21, -5.01, 25.63], [-6.21, -3.48, 26.18], [-4.44, -1.6, 26.36], [-6.23, -1.57, 26.9], [-6.2, -5.98, 27.08], [-6.32, -2.0, 28.42], [-7.98, -4.37, 7.45], [-0.89, -0.36, 8.83], [-7.98, -4.76, 8.95], [-9.76, -4.74, 9.57], [-7.99, -2.87, 9.7], [-0.89, -1.34, 10.25], [-2.66, -1.04, 10.71], [-7.99, -5.43, 11.19], [-9.76, -5.11, 11.64], [-2.66, -3.58, 12.17], [-7.99, -1.72, 12.34], [-2.66, -1.68, 12.94], [-9.76, -6.1, 13.07], [-7.99, -4.3, 14.44], [-2.66, -2.1, 14.45], [-0.89, -0.3, 15.82], [-7.99, -4.69, 15.97], [-9.76, -4.69, 16.57], [-7.99, -2.82, 16.72], [-0.89, -1.27, 17.25], [-2.66, -0.96, 17.72], [-7.99, -5.4, 18.17], [-9.76, -5.09, 18.64], [-2.66, -3.54, 19.17], [-7.99, -1.67, 19.32], [-2.66, -1.67, 19.92], [-9.76, -6.06, 20.07], [-7.99, -4.26, 21.44], [-2.66, -2.06, 21.45], [-0.89, -0.23, 22.83], [-7.99, -4.62, 22.95], [-2.66, -4.63, 23.56], [-7.99, -2.75, 23.7], [-0.89, -1.21, 24.24], [-2.67, -0.91, 24.73], [-7.99, -5.33, 25.19], [-9.76, -5.01, 25.63], [-2.66, -3.48, 26.19], [-0.89, -1.59, 26.3], [-2.66, -1.57, 26.91], [-9.77, -5.98, 27.08], [-2.56, -2.0, 28.43], [-5.71, -4.54, 59.74], [-3.33, -4.54, 57.98], [-4.49, -2.46, 55.93], [-2.11, -2.46, 53.89], [-3.28, -4.54, 52.13], [-4.5, -2.46, 48.99], [-5.67, -4.54, 47.23], [-3.3, -4.54, 45.18], [-4.47, -2.46, 43.13], [-2.1, -2.46, 41.37], [-3.32, -4.54, 38.23], [-4.49, -2.45, 36.47], [-5.65, -4.53, 34.44], [-3.26, -4.55, 32.38], [-4.45, -2.49, 30.67], [-2.16, -2.46, 59.74], [-6.88, -2.45, 57.98], [-0.94, -0.37, 55.93], [-5.66, -0.37, 53.89], [-6.83, -2.46, 52.13], [-0.95, -0.37, 48.99], [-2.13, -2.45, 47.23], [-6.85, -2.46, 45.18], [-0.93, -0.37, 43.13], [-5.65, -0.37, 41.37], [-6.87, -2.46, 38.23], [-0.94, -0.37, 36.47], [-2.12, -2.45, 34.48], [-6.82, -2.46, 32.33], [-0.88, -0.33, 30.61], [-5.71, -0.37, 59.74], [-3.33, -0.37, 57.98], [-8.04, -4.54, 55.93], [-5.66, -4.54, 53.89], [-3.28, -0.37, 52.13], [-8.05, -4.54, 48.99], [-5.67, -0.37, 47.23], [-3.3, -0.37, 45.18], [-8.02, -4.54, 43.13], [-5.65, -4.54, 41.37], [-3.32, -0.37, 38.23], [-8.04, -4.54, 36.47], [-5.65, -0.39, 34.46], [-3.26, -0.36, 32.34], [-7.99, -4.55, 30.57]], "largest_force_eV_per_A": 0.028}, "notes_on_the_results": {"warnings": ["Over the whole zone, and with spin–orbit coupling, HSE06 leaves Sb₂Te₃ next to no gap, so it has no band edges to line up."], "why_null": "Values of hse06_gap_eV, bare_ionisation_energy_eV, bare_electron_affinity_eV, valence_offset_eV, conduction_offset_eV and alignment that aren't known to be sound are left out."}, "run_times": ["structure search with the learned potential PET-MAD and D3 (129 atoms): 382 s on 16 vCPUs (AMD EPYC).", "r²SCAN+rVV10 potentials and edges of a bulk crystal in our DFT code, 2 runs (5 to 14 atoms): 5 to 6 s each on 16 vCPUs (AMD EPYC).", "HSE06 band edges of a bulk crystal in our DFT code, 2 runs (5 to 14 atoms): 10 to 11 s each on 16 vCPUs (AMD EPYC).", "r²SCAN+rVV10 relaxation of a slab in our DFT code, 3 runs (45 to 129 atoms): 56 to 875 s each on 16 vCPUs (AMD EPYC, Intel Xeon).", "r²SCAN+rVV10 single point of a slab in our DFT code, 3 runs (45 to 129 atoms): 39 to 281 s each on 16 vCPUs (AMD EPYC, Intel Xeon).", "HSE06 band edges of V₂O₅, at listed points and over the zone, in our DFT code (14 atoms): 12 s on 16 vCPUs (AMD EPYC).", "HSE06 band edges of Sb₂Te₃, at listed points and over the zone, in our DFT code (5 atoms): 10 s on 16 vCPUs (AMD EPYC).", "HSE06 band edges of Sb₂Te₃ over the zone, without and with spin–orbit coupling, each started from r²SCAN, in our DFT code (5 atoms): 398 s on 16 vCPUs (Intel Xeon)."]}